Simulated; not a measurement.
{"what": "One Cl atom of 25 eV hits amorphous SiO₂ with 1.4 free OH per nm², along the normal, as an ion from a plasma would", "aimed_at": "point 1 of an evenly scattered sequence", "series": "Other records change one of the energy, the projectile, the angle, the aim and the surface.", "method": "Born–Oppenheimer dynamics on r²SCAN forces from plane-wave PAW DFT in VASP, at a cutoff of 400 eV, with the PAW files O_GW_new, Si_GW, H_GW and Cl_h, the Γ point, Gaussian smearing of 0.08 eV and no dipole correction. Our script moved the atoms by velocity Verlet, with a varying time step. The slab was relaxed in r²SCAN, to forces of 0.12 eV/Å, and starts at rest, with no thermal or zero-point motion. The Cl arrives as a neutral atom with 25 eV far from the surface, and stands for an ion that has been neutralised on its way in. It starts spin-polarised, and the total spin is free to change. The atoms at the slab's back are on weak springs, with friction and a mass of at least 16 daltons, so that they take up the shock as a deep solid would. Atoms over 6.8 Å to the side of the first contact have a weaker friction, which takes up what would have spread sideways, unless the projectile has touched them or they're off their sites. Spin-polarised states are tried as atoms come loose. They're also tried every 70 steps while a bond is broken. From 135 fs on, up to 32 more trials come every four steps while a recoil of B, C, N, O, S, Se, Mo or W that has been torn from its bonds has no moment, or has come back with a high spin (when a lower one is tried), and up to 20 of them every ten steps while a bond is broken and there's no spin. A torn recoil counts as loose. If a trial's state is lower, and the atom or group that gains the moment is loose, that gets the difference back as motion, having been pulled back by too high a state. Otherwise the difference is lost. Whatever comes clear of the slab is taken out of the cell, and its energy is corrected for the rest of its way by calculating it and the slab apart. The run ends 60 fs after the last atom had 1 eV or was on its way out, or at a limit of time or steps. It goes on for up to 510 fs after the hardest collision while a halogen, or a projectile heavier than He, is driven in and most of the energy is potential, since it may then rebound. If a bond has changed, an atom other than H is over 2 Å from its place, or the slab has gained or lost an atom, it's then relaxed with its back held, which is a sudden quench.", "surface": "The slab was cut from a glass that the learned potential PET-MAD-S 1.6 quenched from the melt, and that r²SCAN+rVV10 relaxed to zero stress. Its lower part is held, and the cut bonds there are capped with H or OH. That potential chose which silanols to condense, and annealed the top, and r²SCAN+rVV10 then chose among several forms. This is one patch of 1.5 nm² of one glass, whose sites differ from each other and from other patches'. It has strained small rings, and hollows about 5 Å deep. Its two silanols are a vicinal pair, with no hydrogen bond. One top Si is strongly flattened, and may be unusually reactive. For this impact it was repeated sideways, to 2 times the area. The cell is Si₅₈O₁₁₆H₁₆, over 290 Å², and 10.0 Å thick. Here only 38 atoms count as its back, and the rest are free.", "known_errors": "This is one trajectory, and no yield or mean. The first collision changes smoothly with the aim and the energy, but what leaves and what damage stays can change wholly with a shift of a few tenths of an Å, as a real surface's vibrations would bring. The surface is undamaged, where one under a plasma is soon disordered. The electrons stay in their ground state, so an ion's neutralisation energy and any heating of the electrons are left out. Along the part of its path that lies no more than 1 Å outside the slab, Lindhard and Scharff's formula puts the projectile's loss to them at 0.8 eV (3% of its energy), which is only a rough guide for so slow an atom, and ignores the slab's gap, which should lessen it. The usual cells' sizes and frictions were tested with the learned potential NEP89 and a ZBL repulsion, on 780 impacts of Ar at 25 to 75 eV on 13 surfaces, against cells of about 800 to 1,500 atoms, which for the amorphous ones were wider but no deeper. The projectile's fate was the same in 97%, and the energy that it kept differed by a mean 0.4% of the impact's. Where either cell lost an atom off its top, both lost as many in about 70%. The counts of broken bonds differed by 28% of their mean. This sort of impact hasn't been checked against measurements.", "depths": "Depths count down from the host's top, which is the highest atom of its own elements in the slab at rest, outside any loose molecule, and are negative above that. Bonds are judged by distance.", "first_atoms_near_the_line_of_flight_in_r²SCAN": [{"atom": "O", "depth_Å": 0.64, "off_the_line_by_Å": 0.34, "bonded_to": "2 Si", "its_shortest_bond_Å": 1.64, "Bader_charge_e": -1.59}, {"atom": "Si", "depth_Å": 1.21, "off_the_line_by_Å": 1.46, "bonded_to": "4 O", "its_shortest_bond_Å": 1.63, "Bader_charge_e": 3.21}, {"atom": "Si", "depth_Å": 1.16, "off_the_line_by_Å": 1.74, "bonded_to": "4 O", "its_shortest_bond_Å": 1.62, "Bader_charge_e": 3.22}, {"atom": "O", "depth_Å": 2.79, "off_the_line_by_Å": 1.17, "bonded_to": "2 Si", "its_shortest_bond_Å": 1.6, "Bader_charge_e": -1.62}], "outcome_in_r²SCAN": "The Cl hasn't left by the end, when it's 0.2 Å above the host's top, with 0.7 eV of kinetic energy. Knocked out through the back: O. The impact reaches the slab's back, so the slab wasn't relaxed.", "the_trajectory_in_r²SCAN": {"fs": 279, "steps": 245, "the_projectile's_greatest_depth_Å": 1.7, "its_closest_approaches_Å": {"H": 2.64, "O": 1.37, "Si": 1.88}, "what_came_clear": [{"what": "O", "through": "the back", "clear_after_fs": 151, "from_depths_Å": [0.6], "kinetic_energy_far_away_eV": 4.61, "degrees_from_the_normal": 13, "cost_of_the_rest_of_its_way_when_taken_out_eV": 0.01}], "greatest_kinetic_energy_of_one_of_the_slab's_atoms_eV": {"O": {"in_the_trajectory": 13.01, "from_a_head-on_collision_of_two_free_atoms": 21.43}, "Si": {"in_the_trajectory": 1.35, "from_a_head-on_collision_of_two_free_atoms": 24.66}, "H": {"in_the_trajectory": 0.32, "from_a_head-on_collision_of_two_free_atoms": 2.69}}, "where_the_energy_is_at_the_end_eV": {"the_motion_of_all_that_left": 4.61, "the_motion_of_all_that_stayed": 5.9, "potential_energy": 9.42, "taken_up_by_friction": 5.22, "lost_by_the_total's_error": -0.16}, "some_steps": {"columns": ["fs", "the projectile's depth, Å", "its kinetic energy, eV", "its nearest atom, Å", "the slab's kinetic energy, eV", "the potential energy, eV"], "rows": [[0.8, -2.66, 25.08, "O 3.32", 0.0, -0.07], [6.2, -2.03, 25.18, "O 2.69", 0.0, -0.15], [11.5, -1.4, 24.72, "O 2.07", 0.02, 0.32], [17.2, -0.78, 19.22, "O 1.53", 0.8, 5.06], [22.0, -0.34, 10.8, "O 1.37", 5.77, 8.52], [25.0, -0.14, 7.03, "O 1.48", 10.78, 7.25], [37.7, 0.39, 3.39, "Si 1.88", 14.74, 6.9], [53.5, 0.8, 2.51, "Si 2.14", 12.74, 9.75], [95.8, 1.55, 0.93, "Si 2.03", 11.72, 12.01], [170.0, 1.37, 0.38, "Si 2.02", 5.64, 12.1], [207.2, 0.79, 0.6, "Si 2.02", 4.8, 11.76], [265.7, 0.01, 0.9, "Si 1.97", 5.14, 9.61]]}}, "the_hardest_collision": {"about": "The step with the greatest force on the projectile, before anything had left. Its potential energy counts from the slab at rest and the projectile far away, and is a single point in each method on r²SCAN's structures.", "fs": 22.0, "depth_Å": -0.34, "nearest_atom": "O", "distance_Å": 1.37, "r²SCAN_force_eV_per_Å": 25.0, "the_projectile's_kinetic_energy_eV": 10.8, "potential_energy_eV": {"r²SCAN": 8.51, "r²SCAN+rVV10": 8.38, "PBEsol": 7.7, "RPBE": 8.89}, "the_methods'_spread": "1.19 eV, which is 5% of the impact's energy"}, "starting_structure": {"about": "36 atoms at and beneath the first contact, relaxed in r²SCAN. All places are in Cartesian Å, with x and y from the aim, and z from the host's top. The line of flight crosses x = y = 0 at z = 2.08.", "cell": [[11.864, 12.041, 0.0], [-12.232, 12.041, 0.0], [0.0, 0.0, 24.0]], "r²SCAN_gap_on_these_k-points_eV": 5.86, "atoms": ["H 4.17 0.26 0.15", "O 4.64 1.09 0.00", "O -0.26 2.53 -0.36", "H -0.20 3.49 -0.50", "O 4.70 3.59 -0.55", "O 0.34 0.05 -0.64", "O 1.33 -2.35 -0.69", "O 2.31 2.00 -0.81", "Si 3.93 2.18 -0.97", "O -1.27 -2.51 -0.99", "O -2.42 -5.01 -1.08", "Si 0.76 1.56 -1.16", "Si 0.03 -1.46 -1.21", "O 2.95 -4.78 -1.60", "O 0.35 -4.40 -1.65", "Si 1.81 -3.58 -1.69", "Si -1.27 -4.01 -1.71", "O 4.24 1.94 -2.58", "O 2.66 -2.59 -2.70", "O -0.20 -1.15 -2.79", "O 0.59 1.72 -2.79", "O -1.62 -4.15 -3.35", "O -1.20 3.53 -3.41", "Si 0.19 2.83 -3.90", "Si -2.58 4.18 -3.97", "O 1.39 3.92 -3.98", "Si 2.94 -1.91 -4.14", "O 4.29 -1.02 -4.16", "O 0.57 -3.23 -4.20", "Si 0.23 -1.64 -4.25", "Si -0.39 -4.51 -4.36", "O -3.61 2.99 -4.38", "O 1.67 -0.95 -4.55", "O -0.95 -1.48 -5.32", "O -0.01 2.28 -5.41", "O -3.10 -0.32 -6.02"]}, "run_times": ["r²SCAN relaxation in VASP, 2 runs (190 atoms): 3,736 to 6,048 s each on 32 vCPUs (Intel Xeon).", "single points of a free atom or molecule in VASP, in several spin states (r²SCAN), 2 runs (1 atoms): 28 to 85 s each on 16 vCPUs (AMD EPYC).", "a leg of a r²SCAN trajectory in VASP, 15 runs (191 atoms): 3,904 to 16,532 s each on 32 vCPUs (AMD EPYC, Intel Xeon).", "single points in VASP (r²SCAN, r²SCAN+rVV10, PBEsol, RPBE), 2 runs (190 to 191 atoms): 674 to 1,664 s each on 32 vCPUs (AMD EPYC, Intel Xeon).", "single points of a free atom or molecule in VASP, in several spin states (r²SCAN, r²SCAN+rVV10, PBEsol, RPBE) (1 atoms): 68 s on 16 vCPUs (AMD EPYC).", "r²SCAN single point in VASP, with Bader's charges by critic2 (190 atoms): 335 s on 32 vCPUs (AMD EPYC)."]}